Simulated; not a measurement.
{"formula": "SrNi4Sb2", "space_group": "R-3m", "property": "plasma frequency and Fermi velocity", "method": {"name": "r²SCAN", "program": "The DFT code and BoltzTraP2 26.3.1", "known_error": "In our tests on 28 metals, its plasma frequencies missed the measured ones by 13% in the median and were mostly too high, most of all in the magnets Fe and FeSn, at 1.7 and 2.6 times the measured."}, "notes": ["BoltzTraP2 interpolated the bands from 512 irreducible k-points. The sums over the Fermi surface are at 300 K, without spin–orbit coupling. The plasma frequency is Drude's, unscreened. All electrons are taken to have one mean free path λ, which isn't calculated. Correlations that make electrons heavier are left out."], "structure": {"cell": {"a": 4.151, "c": 25.258}, "sites": [["Sr", "3a", 0, 0, 0], ["Ni", "6c", 0, 0, 0.1447], ["Ni", "6c", 0, 0, 0.4522], ["Sb", "6c", 0, 0, 0.244]], "relaxed_in": "r²SCAN", "starting_structure": "a guess, made by putting other elements into a known structure and scaling its cell"}, "values": {"plasma_frequency_eV": 3.6, "rms_fermi_velocity_1e5_m_per_s": 4.19, "resistivity_times_mean_free_path_1e-16_ohm_m2": 16.8, "lowest_plasma_frequency_eV": 1.26, "highest_plasma_frequency_eV": 4.32, "resistivity_times_mean_free_path_along_best_axis_1e-16_ohm_m2": 11.7, "resistivity_times_mean_free_path_along_worst_axis_1e-16_ohm_m2": 138}, "ground_state": {"method": "r²SCAN", "program": "dft", "energy_above_hull_meV_per_atom": 34, "magnetic_order": "none"}, "notes_on_the_results": {"notes": ["The plasma frequency is 4.32 eV in the ab plane and 1.26 along c, with a root mean square of 3.60. On their own k-mesh, these sums have 0.51 states per eV and atom at the Fermi level.", "The resistivity times λ is 11.7 × 10⁻¹⁶ Ω m² in the ab plane and 138 along c, with a harmonic mean of 16.8."]}, "run_times": {"this_property": ["r²SCAN single point with band energies (7 atoms, 432 k-points, bands at 80 k-points): 14 s on 4 vCPUs (AMD EPYC).", "r²SCAN single point with band energies, 4 runs (7 atoms, 432 k-points): from 7 s (bands at 213 k-points) to 12 s (bands at 512 k-points) on 16 vCPUs (AMD EPYC), summing to 39 s.", "BoltzTraP2, band interpolation and Boltzmann transport, 3 runs (7 atoms, 6 bands): from 4 s (80 irreducible k-points) to 6 s (512 irreducible k-points) on 4 vCPUs (Intel Xeon), summing to 14 s.", "Together these used 12 vCPU-minutes."]}}